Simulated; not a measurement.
{"property": "nucleation of a metal on a surface: a small cluster", "metal": "Ta", "atoms": 2, "substrate": "Ru(0001), with a quarter layer of O in hcp hollows (2×2)", "series": ["Ta clusters on Ru(0001), with a quarter layer of O in hcp hollows (2×2), by the number of atoms", "Clusters of 2 atoms on Ru(0001), with a quarter layer of O in hcp hollows (2×2), by the metal", "Clusters of 2 Ta atoms, by the substrate"], "slab": "The slab was cut from the bulk crystal, with 4 atomic layers. The lowest 2 are held at the bulk's places. Its cell has 68 atoms.", "method": "Plane-wave PAW DFT, with a dipole correction, a 3×3 k-mesh and 0.15 eV of Gaussian smearing, from which the energies are extrapolated to none. r²SCAN+rVV10 (cutoff 570 eV) chose the structures. RPBE (510 eV) and PBEsol (510 eV) relaxed those again wherever they give a value, with no wider search. All are on r²SCAN+rVV10's lattice. In the DFT code each final energy had a search for lower electronic states with collinear spins, which doesn't try every magnetic order. There is no spin–orbit, zero-point or thermal term, and no vibrations were calculated. The free atom is in each method's lowest state, which needn't be the real atom's.", "search": "The learned potentials PET-MAD-S v1.6.0 and PET-OMat-S v1.0.0 (with D3) and a third one relaxed 486 random, grown and altered starts, some of them as deep as the lone adatom, and any that split or came within 4.3 Å of its periodic image was dropped. r²SCAN+rVV10 at 450 eV on a 2×2 k-mesh shifted off Γ began to relax 16 of their low structures, and went on with 5, of which 3 had the full settings. A potential also chose some of the relaxations' steps, but every structure here ends on DFT's own forces (at most 0.06 eV/Å, or 0.08 in the other relaxed methods). The lone adatom was relaxed from a structure that another search had found.", "definitions": "On the learned potentials most of this metal's clusters break bonds of this surface, so flat and heaped ones aren't compared. The energies are of the lowest structure that was met by relaxing clusters onto the surface, and include any reaction, so the binding against free atoms is only a lower bound. A positive binding is a gain.", "known_errors": "This method missed our own marks against measurements. In r²SCAN+rVV10, dimers' binding on metals had a median error of 47% (0.09 eV; always guessing the measured median gives 34%), too strong in 6 of 14, with the right sign in 10 of 11 changes over 0.1 eV. Lone atoms' binding, nearly all on metals, had a median error of 26% (0.53 eV; always guessing the measured median gives 15%), too strong in 21 of 26, with the right sign in 48 of 62 changes over 0.1 eV. Whether the flat cluster of six is the lower gave the observed wetting in 50 of 59 pairs, and wrongly said 'wets' in 9 and 'does not wet' in 0, while guessing that metals alone are wetted gets 50. No nitride, silica or passivated face was among these. A search of twice the effort from another seed, on 5 random pairs of this sort, ended over 0.1 eV lower for 3 of 10 structures and as much higher for 1 (by at most 0.6 eV, or 4% of that one's binding against free atoms).", "doubts": ["Some of these results are doubtful; see the notes after them."], "energies_eV": {"binding per atom, against lone adatoms": {"r²SCAN+rVV10": 0.86, "RPBE": 0.69, "PBEsol": 0.92}, "energy per atom over the bulk metal": {"r²SCAN+rVV10": -1.6, "RPBE": -1.75, "PBEsol": -1.32}, "binding per atom, against free atoms": {"r²SCAN+rVV10": 9.9, "RPBE": 9.23, "PBEsol": 10.25}}, "agreement_on_the_sign": {"binding per atom, against lone adatoms": "all 3 methods agree"}, "structures_in_r²SCAN+rVV10": {"surface_cell_ang": [[10.79, 0.0], [-5.39, 9.34]], "lowest": {"shape": "a line", "distances_between_neighbours_ang": [2.95], "each_atom's_nearest_in_the_slab_ang": ["O 1.84, O 1.85, O 1.95", "O 1.80, O 1.92"], "heights_over_the_clean_slab's_highest_atom_but_H_ang": [1.07, 0.96], "slab_bonds_parted": {"O–Ru": 10}, "largest_move_of_a_slab_atom_but_H_ang": 2.86, "bader_charge_e": 4.21, "atoms'_Hirshfeld_moments_muB": [0.0, 0.0], "moment_of_the_cell_muB": 0.0, "work_function_eV": 4.9, "binding_within_the_cluster_lifted_off_and_frozen_eV": 2.15, "binding_of_that_frozen_cluster_to_the_slab_eV": 17.65, "distance_to_its_periodic_image_ang": 7.8, "atoms_from_its_middle_ang": ["Ta 1.48 0.01 0.05", "Ta -1.48 -0.01 -0.05"], "nearest_slab_atoms_ang": ["O -1.56 1.79 -0.10", "O 1.75 1.82 -0.10", "O 3.07 -0.92 -0.12", "O -0.06 -0.46 1.17", "Ru -2.67 -0.67 -2.18", "Ru 0.09 -0.60 -2.08", "Ru 2.89 -0.66 -2.18", "Ru -1.29 1.82 -2.18", "Ru 1.49 1.82 -2.15"]}}, "lone_adatom": {"binding_against_the_free_atom_eV": {"r²SCAN+rVV10": 9.04, "RPBE": 8.53, "PBEsol": 9.34}, "in_r²SCAN+rVV10": {"each_atom's_nearest_in_the_slab_ang": ["O 1.87, O 1.87, O 1.87"], "heights_over_the_clean_slab's_highest_atom_but_H_ang": [0.91], "slab_bonds_parted": {"O–Ru": 7}, "largest_move_of_a_slab_atom_but_H_ang": 2.92, "bader_charge_e": 2.3, "atoms'_Hirshfeld_moments_muB": [0.0], "moment_of_the_cell_muB": 0.0, "work_function_eV": 5.07}}, "free_atom's_unpaired_electrons": {"r²SCAN+rVV10": 3.0, "RPBE": 3.0, "PBEsol": 3.0}, "bulk_metal_cohesive_energy_eV": {"r²SCAN+rVV10": 8.3, "RPBE": 7.48, "PBEsol": 8.93}, "clean_slab_in_r²SCAN+rVV10": {"work_function_eV": 5.3}, "notes_on_the_results": {"doubts": ["On the learned potentials, bonds of the slab parted under 100% of the clusters of four that were let down on it. Such structures are many, so a lower one may well have been missed, for the lone adatom too.", "The clean slab is magnetic in r²SCAN+rVV10, which may be an artefact, and the energies there include whatever of that magnetism the metal quenches."]}, "run_times": ["relaxations with a learned potential, and not DFT, 3 runs (69 to 70 atoms): 8 to 14 s each on one shared H100.", "search for a cluster's structures on the learned potential PET-MAD-S v1.6.0, 2 runs (69 to 70 atoms): 389 to 832 s each on 8 vCPUs (AMD EPYC, Intel Xeon).", "search for a cluster's structures on the learned potential PET-OMat-S v1.0.0, 2 runs (69 to 70 atoms): 273 to 452 s each on 8 vCPUs (AMD EPYC, Intel Xeon).", "r²SCAN+rVV10 points of a first look at a cluster, in the DFT code, 11 runs (69 to 70 atoms): 83 to 228 s each on 8 vCPUs (AMD EPYC, AMD EPYC 9755, Intel Xeon).", "r²SCAN+rVV10 points of a first look at a cluster (first steps chosen on PET-MAD-S v1.6.0, corrected to them), in the DFT code, 8 runs (69 to 70 atoms): 97 to 556 s each on 8 vCPUs (AMD EPYC, AMD EPYC 9755, Intel Xeon).", "r²SCAN+rVV10 points of a first look at a cluster (first steps chosen on PET-OMat-S v1.0.0, corrected to them), in the DFT code, 5 runs (69 to 70 atoms): 80 to 639 s each on 8 vCPUs (AMD EPYC, AMD EPYC 9755, Intel Xeon).", "r²SCAN+rVV10 points that relax a cluster, with the search for lower states, in the DFT code (70 atoms): 2,373 s on 16 vCPUs (AMD EPYC).", "r²SCAN+rVV10 points that relax a cluster, with the search for lower states (first steps chosen on PET-MAD-S v1.6.0, corrected to them), in the DFT code, 3 runs (69 to 70 atoms): 1,659 to 6,980 s each on 16 vCPUs (AMD EPYC, Intel Xeon).", "search for a cluster's structures at the lone adatom's depth, on the learned potential PET-MAD-S v1.6.0, 2 runs (70 atoms): 111 to 235 s each on 16 vCPUs (AMD EPYC, Intel Xeon).", "search for a cluster's structures at the lone adatom's depth, on the learned potential PET-OMat-S v1.0.0, 2 runs (70 atoms): 65 to 93 s each on 16 vCPUs (AMD EPYC, Intel Xeon).", "r²SCAN+rVV10 points of a first look at a cluster (first steps chosen on PET-MAD-S v1.6.0, corrected to them), in the DFT code, 4 runs (70 atoms): 19 to 32 s each on one H100.", "r²SCAN+rVV10 points of a first look at a cluster (first steps chosen on PET-OMat-S v1.0.0, corrected to them), in the DFT code, 4 runs (70 atoms): 16 to 23 s each on one H100.", "r²SCAN+rVV10 points that relax a cluster, with the search for lower states (first steps chosen on PET-MAD-S v1.6.0, corrected to them), in the DFT code (70 atoms): 84 s on one H100.", "RPBE points that relax a cluster, with the search for lower states (first steps chosen on PET-MAD-S v1.6.0, corrected to them), in the DFT code (70 atoms): 33 s on one H100.", "PBEsol points that relax a cluster, with the search for lower states (first steps chosen on PET-MAD-S v1.6.0, corrected to them), in the DFT code (70 atoms): 35 s on one H100.", "r²SCAN+rVV10 single points of a cluster lifted off its slab, with the search for lower states, in the DFT code (2 atoms): 21 s on one H100.", "r²SCAN+rVV10 relaxation of a clean slab (68 atoms): 922 s on 16 vCPUs (AMD EPYC).", "test of whether clusters break a slab's bonds, on the learned potential PET-MAD-S v1.6.0 (72 atoms): 243 s on 4 vCPUs (AMD EPYC).", "test of whether clusters break a slab's bonds, on the learned potential PET-OMat-S v1.0.0 (72 atoms): 182 s on 4 vCPUs (AMD EPYC).", "drawing of a cluster's random starts, 5 runs (69 to 71 atoms): 2 s each on 4 vCPUs (AMD EPYC).", "r²SCAN+rVV10 points that relax a cluster, with the search for lower states (first steps chosen on PET-OMat-S v1.0.0, corrected to them), in the DFT code, 2 runs (69 atoms): 2,923 to 6,848 s each on 16 vCPUs (AMD EPYC, Intel Xeon).", "RPBE relaxation of a clean slab, 2 runs (68 atoms): 31 to 399 s each on 16 vCPUs (AMD EPYC).", "RPBE points that relax a cluster, with the search for lower states (first steps chosen on PET-OMat-S v1.0.0, corrected to them), in the DFT code, 2 runs (69 atoms): 795 to 845 s each on 16 vCPUs (Intel Xeon).", "PBEsol relaxation of a clean slab, 2 runs (68 atoms): 29 to 449 s each on 16 vCPUs (AMD EPYC).", "PBEsol points that relax a cluster, with the search for lower states (first steps chosen on PET-OMat-S v1.0.0, corrected to them), in the DFT code, 2 runs (69 atoms): 479 to 617 s each on 16 vCPUs (Intel Xeon).", "r²SCAN+rVV10 points that relax a cluster, with the search for lower states, in the DFT code (69 atoms): 106 s on one H100.", "RPBE points that relax a cluster, with the search for lower states, in the DFT code (69 atoms): 33 s on one H100.", "PBEsol points that relax a cluster, with the search for lower states, in the DFT code (69 atoms): 28 s on one H100.", "r²SCAN+rVV10 single point of a clean slab, with the search for lower states, in the DFT code (68 atoms): 1,071 s on 16 vCPUs (AMD EPYC).", "r²SCAN+rVV10 states of a free atom in the DFT code (1 atoms): 64 s on 8 vCPUs (AMD EPYC).", "r²SCAN+rVV10 relaxation of a bulk metal in the DFT code (1 atoms): 18 s on 8 vCPUs (AMD EPYC).", "RPBE single point of a clean slab, with the search for lower states, in the DFT code (68 atoms): 249 s on 16 vCPUs (AMD EPYC).", "RPBE states of a free atom in the DFT code (1 atoms): 22 s on 8 vCPUs (AMD EPYC).", "RPBE relaxation of a bulk metal in the DFT code (1 atoms): 14 s on 8 vCPUs (AMD EPYC).", "PBEsol single point of a clean slab, with the search for lower states, in the DFT code (68 atoms): 247 s on 16 vCPUs (AMD EPYC).", "PBEsol states of a free atom in the DFT code (1 atoms): 22 s on 8 vCPUs (AMD EPYC).", "PBEsol relaxation of a bulk metal in the DFT code (1 atoms): 12 s on 8 vCPUs (AMD EPYC)."]}